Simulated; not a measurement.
{"material": "4H SiC(11-20) on I-43d Bi₄Ge₃O₁₂(100)", "family": "junctions of semiconductors and insulators", "design": {"substrate": "Bi4Ge3O12", "film": "SiC 4H", "fit": 1}, "method": "One abrupt interface between two stoichiometric slabs in vacuum, at 0 K, with the film strained to the substrate. Indices are on the axes of each space group's standard setting. Each crystal was relaxed beforehand in r²SCAN+rVV10 in VASP. The learned potential PET-MAD ranked its faces and endings, and with D3 chose the arrangement, and but for magnetic metals and some other magnets set the film's thinning and inner displacements and each slab's far face, which DFT holds as they are. r²SCAN+rVV10 in our DFT code (PAW, 480 eV, dipole correction) relaxed up to 6 Å on each side of the interface, and the same atoms of each slab alone, for up to three pairs of endings. The values are those of the pair with the highest work of separation less the cost of its two cuts, which is the potential's less what the bare slabs gain in DFT. Band edges are those of the unstrained bulk crystals in HSE06, plus any spin–orbit shift from r²SCAN in VASP, lined up by the atoms' potentials in each slab's middle, and followed to the interface along any field there.", "check_against_measurements": {"summary": "The valence offsets were compared with published measurements on 103 pairs, whatever face was measured, and the conduction offsets on 40, many of them derived from measured gaps. They were 0.91 and 0.93 eV off (root mean square). Half of the valence offsets were within 0.38 eV, but 19 missed by over 1 eV, and the worst by 3.9 eV. Sorted afterwards, those with a face that is said to be made neutral by a partly filled plane, or with a warning of a field, did no better than predicting no change, and those with a gap of over 6 eV were about 1.2 eV off. The work and the dipole are unchecked. About a fifth of the library was added after this comparison: most of its magnets, ordered alloys and semimetals, every crystal of over 24 atoms, and those with Pr, Nd or a noble gas.", "properties": {"valence offset": {"bar": "missed, with a mean error in a change of 0.92 eV, against a bar of 0.35 and 1.76 for predicting no change", "least_change_taken_as_resolved": "0.95 eV"}, "conduction offset": {"bar": "missed, with a mean error in a change of 0.70 eV, against a bar of 0.35 and 1.42 for predicting no change", "least_change_taken_as_resolved": "0.95 eV"}}}, "warnings": ["Only those faces of Bi₄Ge₃O₁₂ that have small cells were tried, so it may have one of lower energy.", "Nothing tests how far the two crystals would react in time, or whether this interface could be grown. Other faces, endings or oxygen contents can give very different values."], "caution": "Some of these results are doubtful; see the notes after them.", "substrate": {"formula": "Bi4Ge3O12", "space_group": "I-43d", "lattice_lengths_A": [10.468, 10.468, 10.468], "face": "(100)", "cells_in_the_ending": 1, "outer_planes_before_relaxing": "O, Ge at 1.3 Å, O₂ at 1.7 Å, Bi₂O₂ at 2.1 Å (the cut goes through a plane of GeO₄, and leaves it partly filled, with O)", "on_the_relaxed_bare_face": "each element's outermost atom lies at a depth of 0.0 Å for O, 1.2 Å for Ge and 1.4 Å for Bi", "r2scan_rvv10_gap_without_spin_orbit_coupling_eV": 4.15, "spin_orbit_coupling_included": true, "bare_ionisation_energy_eV": 7.93}, "film": {"formula": "SiC", "space_group": "P6_3mc (4H)", "lattice_lengths_A": [3.074, 3.074, 10.063], "face": "(11-20)", "cells_in_the_ending": 1, "outer_planes_before_relaxing": "Si₄C₄, Si₄C₄ at 1.5 Å", "on_the_relaxed_bare_face": "each element's outermost atom lies at a depth of 0.0 Å for C and 0.2 Å for Si", "note": "The lattice lengths are the unstrained crystal's, and the bare levels the strained film's.", "r2scan_rvv10_gap_without_spin_orbit_coupling_eV": 2.57, "spin_orbit_coupling_included": false, "bare_ionisation_energy_eV": 6.67}, "fit": "2 cells of SiC(11-20) on 1 of Bi₄Ge₃O₁₂(100), with [0001] along [001], in 109.6 Å² and 325 atoms; the film is strained by +4.0% and −1.7% in the plane and +0.1% along its normal", "values": {"valence_offset_eV": 1.0, "work_of_separation_J_per_m2": 2.48, "shortest_distance_across_A": 1.63, "interface_dipole_eV": -0.26, "alignment": "straddling (type I), with the lower conduction edge in SiC and the higher valence edge in SiC"}, "standard_errors": {}, "definitions": {"valence_offset_eV": "The film's valence edge less the substrate's.", "work_of_separation_J_per_m2": "The energy to part the interface into two relaxed slabs, with the film still strained.", "shortest_distance_across_A": "The shortest distance between an atom of the substrate and one of the film.", "interface_dipole_eV": "How far joining raises the film's levels against the substrate's, from where a common vacuum level puts them."}, "search": ["the learned potential PET-MAD, with D3's dispersion, relaxed 32 placings, and has a work of separation of 2.60 J/m² for this one", "Bi₄Ge₃O₁₂ ends, before relaxing and in one cell of its face, in O, Ge at 1.3 Å, O₂ at 1.7 Å, Bi₂O₂ at 2.1 Å (the cut goes through a plane of GeO₄, and leaves it partly filled, with O)", "SiC ends, before relaxing and in one cell of its face, in Si₄C₄, Si₄C₄ at 1.5 Å"], "bonding": "shortest distance across 1.63 Å (Si–O, the film's atom first); contacts within 1.17 times their covalent radii and 0.7 Å of both atoms' shortest: Si–O 6.4 per nm² at 1.63–1.79 Å, C–Ge 1.8 per nm² at 1.90–2.03 Å, C–Bi 2.7 per nm² at 2.32–2.50 Å, Si–Bi 0.9 per nm² at 2.96 Å", "structure": {"cell_A": [[10.468, 0.0, 0.0], [0.0, 10.468, 0.0], [0.0, 0.0, 51.2]], "symbols": "O Ge O O O O Bi Bi Ge O O O Bi Bi O O O O Ge Ge O O O O Bi Bi Ge O O O O Bi Bi O O O O Ge Ge O O O O Bi Bi Ge O O O O Bi Bi O O O O Ge Ge O O O O Bi Bi Ge O O O O Bi Bi O O O O Ge Ge O O O O Bi Bi Ge O O O O Bi Bi O O O O Ge Ge O O O O Bi Bi Ge O O O O Bi Bi O O O O Ge Ge O O O O Bi Bi Ge O O O Bi Bi O O O O Ge O Si Si Si Si C C C C Si Si Si Si C C C C Si Si Si Si C C C C Si Si Si Si C C C C Si Si Si Si C C C C Si Si Si Si C C C C Si Si Si Si C C C C Si Si Si Si C C C C Si Si Si Si C C C C Si Si Si Si C C C C Si Si Si Si C C C C Si Si Si Si C C C C Si Si Si Si C C C C Si Si Si Si C C C C Si Si Si Si C C C C Si Si Si Si C C C C Si Si Si Si C C C C Si Si Si Si C C C C Si Si Si Si C C C C Si Si Si Si C C C C Si Si Si Si C C C C Si Si Si Si C C C C Si Si Si Si C C C C Si Si Si Si C C C C", "substrate_atoms": 133, "positions_from_the_learned_potential_A": [[9.67, 2.54, 6.72], [9.35, 2.39, 8.31], [1.53, 1.19, 9.31], [3.26, 8.94, 8.87], [7.12, 9.29, 9.78], [8.3, 1.27, 9.11], [9.12, 9.41, 9.35], [6.04, 0.76, 9.36], [2.52, 10.26, 9.74], [10.04, 3.36, 9.62], [5.94, 2.96, 9.69], [9.26, 7.38, 10.0], [1.59, 3.17, 10.29], [3.13, 7.12, 10.36], [4.11, 5.18, 10.08], [1.28, 5.75, 10.34], [1.41, 9.27, 10.71], [3.94, 0.55, 10.56], [10.34, 6.53, 11.05], [5.18, 4.01, 10.83], [9.27, 10.02, 11.39], [6.51, 0.93, 11.48], [9.12, 5.56, 11.89], [6.5, 4.78, 11.75], [7.01, 6.95, 11.86], [8.54, 3.48, 11.85], [7.82, 0.04, 12.26], [0.58, 7.41, 12.42], [4.26, 3.14, 12.11], [0.4, 3.26, 12.2], [4.77, 7.24, 12.2], [4.32, 0.97, 12.65], [0.82, 9.57, 12.74], [2.17, 1.36, 12.73], [2.98, 9.21, 12.98], [7.2, 9.11, 13.14], [8.5, 1.34, 13.23], [3.91, 7.88, 13.6], [1.31, 2.62, 13.59], [7.11, 6.54, 13.99], [8.59, 3.93, 13.99], [2.21, 3.93, 14.33], [3.02, 6.54, 14.33], [4.36, 4.36, 14.46], [0.88, 6.11, 14.46], [7.85, 5.23, 14.89], [4.83, 8.59, 14.89], [0.4, 1.87, 14.89], [0.74, 8.25, 14.89], [4.49, 2.21, 14.89], [6.97, 8.73, 15.32], [8.73, 1.74, 15.32], [9.16, 10.07, 15.46], [6.54, 0.4, 15.46], [6.54, 4.49, 15.8], [9.16, 5.98, 15.8], [5.23, 1.31, 16.2], [0.0, 9.16, 16.2], [3.93, 4.49, 16.6], [1.31, 5.98, 16.6], [3.93, 0.4, 16.94], [1.31, 10.07, 16.94], [1.74, 1.74, 17.08], [3.49, 8.73, 17.08], [2.62, 5.23, 17.51], [5.98, 2.21, 17.51], [9.73, 8.25, 17.51], [5.64, 8.59, 17.51], [10.07, 1.87, 17.51], [9.59, 6.11, 17.94], [6.11, 4.36, 17.94], [7.45, 6.54, 18.07], [8.25, 3.93, 18.07], [1.87, 3.93, 18.41], [3.36, 6.54, 18.41], [9.16, 2.62, 18.82], [6.54, 7.85, 18.82], [1.87, 1.31, 19.22], [3.36, 9.16, 19.22], [7.45, 9.16, 19.56], [8.25, 1.31, 19.56], [9.59, 9.59, 19.69], [6.11, 0.88, 19.69], [2.62, 10.47, 20.13], [10.07, 3.36, 20.12], [5.64, 7.11, 20.12], [5.98, 3.02, 20.13], [9.73, 7.45, 20.13], [1.74, 3.49, 20.56], [3.49, 6.97, 20.56], [3.93, 4.83, 20.69], [1.31, 5.64, 20.69], [1.47, 9.58, 21.08], [4.01, 0.64, 20.99], [10.44, 6.54, 21.46], [5.23, 3.91, 21.45], [9.44, 10.34, 21.73], [6.49, 0.45, 21.86], [9.04, 5.74, 22.14], [6.55, 4.81, 22.17], [6.8, 6.92, 22.5], [8.73, 3.6, 22.39], [8.0, 0.14, 22.72], [0.58, 7.5, 22.78], [4.69, 2.91, 22.78], [0.42, 3.51, 22.6], [4.51, 6.61, 23.07], [4.41, 0.84, 23.07], [0.82, 9.6, 23.12], [2.26, 1.39, 22.91], [2.84, 8.92, 23.86], [8.08, 9.09, 23.57], [8.29, 1.53, 23.7], [4.1, 7.81, 24.27], [1.47, 2.75, 23.73], [7.22, 6.56, 24.6], [8.69, 4.19, 24.6], [2.41, 4.07, 24.35], [3.72, 6.84, 25.88], [4.22, 4.43, 25.38], [1.05, 6.54, 25.51], [8.19, 5.49, 25.63], [5.53, 8.76, 24.33], [0.68, 4.66, 26.34], [3.23, 1.46, 26.23], [7.26, 8.73, 25.6], [7.17, 2.44, 25.59], [0.57, 1.78, 24.87], [6.3, 0.21, 26.07], [6.48, 4.8, 26.34], [9.4, 7.29, 25.86], [1.43, 1.17, 26.27], [1.03, 9.92, 26.27], [9.39, 4.57, 44.24], [4.16, 4.92, 44.24], [1.52, 6.3, 44.23], [6.75, 3.2, 44.23], [0.67, 4.77, 44.47], [5.91, 4.73, 44.48], [3.28, 6.45, 44.4], [8.51, 3.05, 44.4], [9.24, 7.35, 42.98], [4.01, 7.38, 42.98], [1.39, 3.88, 43.0], [6.63, 5.61, 43.0], [0.71, 7.39, 42.96], [5.94, 7.34, 42.97], [3.33, 3.87, 42.96], [8.56, 5.63, 42.96], [9.25, 4.74, 41.39], [4.02, 4.76, 41.39], [1.4, 6.5, 41.39], [6.64, 2.99, 41.39], [0.73, 4.75, 41.42], [5.96, 4.75, 41.42], [3.35, 6.52, 41.4], [8.59, 2.98, 41.4], [9.25, 7.36, 39.87], [4.01, 7.37, 39.87], [1.4, 3.89, 39.87], [6.63, 5.61, 39.87], [0.72, 7.37, 39.87], [5.96, 7.36, 39.87], [3.35, 3.89, 39.87], [8.58, 5.61, 39.87], [9.25, 4.74, 38.33], [4.02, 4.75, 38.33], [1.4, 6.5, 38.33], [6.63, 3.0, 38.33], [0.72, 4.75, 38.33], [5.96, 4.75, 38.33], [3.35, 6.51, 38.33], [8.58, 2.99, 38.33], [9.25, 7.36, 36.8], [4.02, 7.37, 36.8], [1.4, 3.88, 36.8], [6.63, 5.61, 36.8], [0.72, 7.36, 36.8], [5.96, 7.37, 36.8], [3.35, 3.89, 36.8], [8.58, 5.61, 36.8], [9.25, 4.74, 35.26], [4.02, 4.75, 35.26], [1.4, 6.5, 35.26], [6.63, 3.0, 35.26], [0.72, 4.75, 35.26], [5.96, 4.75, 35.26], [3.35, 6.51, 35.26], [8.58, 2.99, 35.26], [9.25, 7.36, 33.72], [4.02, 7.37, 33.72], [1.4, 3.88, 33.72], [6.63, 5.61, 33.72], [0.72, 7.36, 33.72], [5.96, 7.37, 33.72], [3.35, 3.89, 33.72], [8.58, 5.61, 33.72], [9.25, 4.75, 32.18], [4.02, 4.75, 32.17], [1.4, 6.5, 32.18], [6.63, 2.99, 32.19], [0.73, 4.76, 32.19], [5.96, 4.75, 32.19], [3.35, 6.5, 32.17], [8.58, 3.0, 32.19], [9.27, 7.36, 30.61], [4.02, 7.36, 30.61], [1.39, 3.88, 30.67], [6.63, 5.62, 30.67], [0.75, 7.37, 30.65], [5.97, 7.37, 30.64], [3.34, 3.88, 30.63], [8.59, 5.61, 30.62], [9.25, 4.72, 29.07], [4.01, 4.75, 29.07], [1.46, 6.5, 29.11], [6.57, 3.01, 29.12], [0.72, 4.77, 29.15], [5.93, 4.76, 29.16], [3.38, 6.49, 29.04], [8.53, 3.01, 29.11], [9.43, 7.25, 27.59], [4.12, 7.49, 27.51], [1.36, 3.92, 27.61], [6.63, 5.7, 27.74], [0.82, 7.39, 27.64], [5.95, 7.37, 27.6], [3.3, 3.88, 27.55], [8.52, 5.65, 27.62], [9.39, 9.81, 44.24], [4.16, 10.16, 44.24], [1.52, 1.07, 44.23], [6.75, 8.43, 44.23], [0.67, 10.0, 44.47], [5.91, 9.96, 44.48], [3.28, 1.22, 44.4], [8.51, 8.28, 44.4], [9.24, 2.12, 42.98], [4.01, 2.14, 42.98], [1.39, 9.12, 43.0], [6.63, 0.38, 43.0], [0.71, 2.15, 42.96], [5.94, 2.11, 42.97], [3.33, 9.1, 42.96], [8.56, 0.39, 42.96], [9.25, 9.97, 41.39], [4.02, 9.99, 41.39], [1.4, 1.27, 41.39], [6.64, 8.23, 41.39], [0.73, 9.98, 41.42], [5.96, 9.99, 41.42], [3.35, 1.28, 41.4], [8.59, 8.22, 41.4], [9.25, 2.12, 39.87], [4.01, 2.14, 39.87], [1.4, 9.12, 39.87], [6.63, 0.38, 39.87], [0.72, 2.13, 39.87], [5.96, 2.13, 39.87], [3.35, 9.12, 39.87], [8.58, 0.37, 39.87], [9.25, 9.98, 38.33], [4.02, 9.99, 38.33], [1.4, 1.27, 38.33], [6.63, 8.23, 38.33], [0.72, 9.98, 38.33], [5.96, 9.98, 38.33], [3.35, 1.27, 38.33], [8.58, 8.22, 38.33], [9.25, 2.13, 36.8], [4.02, 2.14, 36.8], [1.4, 9.12, 36.8], [6.63, 0.38, 36.8], [0.72, 2.13, 36.8], [5.96, 2.13, 36.8], [3.35, 9.12, 36.8], [8.58, 0.37, 36.8], [9.25, 9.98, 35.26], [4.02, 9.99, 35.26], [1.4, 1.27, 35.26], [6.63, 8.23, 35.26], [0.72, 9.98, 35.26], [5.96, 9.98, 35.26], [3.35, 1.27, 35.26], [8.58, 8.22, 35.26], [9.25, 2.13, 33.72], [4.02, 2.14, 33.72], [1.4, 9.12, 33.72], [6.63, 0.38, 33.72], [0.72, 2.13, 33.72], [5.96, 2.13, 33.72], [3.35, 9.12, 33.72], [8.58, 0.37, 33.72], [9.25, 9.97, 32.18], [4.01, 9.98, 32.19], [1.4, 1.27, 32.2], [6.63, 8.22, 32.18], [0.73, 9.98, 32.19], [5.96, 9.97, 32.19], [3.34, 1.27, 32.2], [8.59, 8.22, 32.17], [9.22, 2.12, 30.65], [4.01, 2.13, 30.65], [1.41, 9.12, 30.66], [6.63, 0.36, 30.65], [0.69, 2.14, 30.7], [5.95, 2.13, 30.67], [3.35, 9.12, 30.67], [8.58, 0.36, 30.66], [9.26, 9.97, 29.08], [4.01, 9.97, 29.09], [1.37, 1.26, 29.2], [6.63, 8.23, 29.07], [0.72, 9.98, 29.13], [5.93, 9.96, 29.12], [3.29, 1.26, 29.13], [8.61, 8.22, 29.03], [9.18, 2.03, 27.64], [3.97, 2.13, 27.6], [1.53, 9.1, 27.65], [6.62, 0.49, 27.68], [0.65, 2.16, 27.7], [5.83, 2.15, 27.69], [3.32, 9.06, 27.71], [8.47, 0.4, 27.73]], "relaxed_positions_A": [[9.67, 2.54, 6.72], [9.35, 2.39, 8.31], [1.53, 1.19, 9.31], [3.26, 8.94, 8.87], [7.12, 9.29, 9.78], [8.3, 1.27, 9.11], [9.12, 9.41, 9.35], [6.04, 0.76, 9.36], [2.52, 10.26, 9.74], [10.04, 3.36, 9.62], [5.94, 2.96, 9.69], [9.26, 7.38, 10.0], [1.59, 3.17, 10.29], [3.13, 7.12, 10.36], [4.11, 5.18, 10.08], [1.28, 5.75, 10.34], [1.41, 9.27, 10.71], [3.94, 0.55, 10.56], [10.34, 6.53, 11.05], [5.18, 4.01, 10.83], [9.27, 10.02, 11.39], [6.51, 0.93, 11.48], [9.12, 5.56, 11.89], [6.5, 4.78, 11.75], [7.01, 6.95, 11.86], [8.54, 3.48, 11.85], [7.82, 0.04, 12.26], [0.58, 7.41, 12.42], [4.26, 3.14, 12.11], [0.4, 3.26, 12.2], [4.77, 7.24, 12.2], [4.32, 0.97, 12.65], [0.82, 9.57, 12.74], [2.17, 1.36, 12.73], [2.98, 9.21, 12.98], [7.2, 9.11, 13.14], [8.5, 1.34, 13.23], [3.91, 7.88, 13.6], [1.31, 2.62, 13.59], [7.11, 6.54, 13.99], [8.59, 3.93, 13.99], [2.21, 3.93, 14.33], [3.02, 6.54, 14.33], [4.36, 4.36, 14.46], [0.88, 6.11, 14.46], [7.85, 5.23, 14.89], [4.83, 8.59, 14.89], [0.4, 1.87, 14.89], [0.74, 8.25, 14.89], [4.49, 2.21, 14.89], [6.97, 8.73, 15.32], [8.73, 1.74, 15.32], [9.16, 10.07, 15.46], [6.54, 0.4, 15.46], [6.54, 4.49, 15.8], [9.16, 5.98, 15.8], [5.23, 1.31, 16.2], [0.0, 9.16, 16.2], [3.93, 4.49, 16.6], [1.31, 5.98, 16.6], [3.93, 0.4, 16.94], [1.31, 10.07, 16.94], [1.74, 1.74, 17.08], [3.49, 8.73, 17.08], [2.62, 5.23, 17.51], [5.98, 2.21, 17.51], [9.73, 8.25, 17.51], [5.64, 8.59, 17.51], [10.07, 1.87, 17.51], [9.59, 6.11, 17.94], [6.11, 4.36, 17.94], [7.45, 6.54, 18.07], [8.25, 3.93, 18.07], [1.87, 3.93, 18.41], [3.36, 6.54, 18.41], [9.16, 2.62, 18.82], [6.54, 7.85, 18.82], [1.87, 1.31, 19.22], [3.36, 9.16, 19.22], [7.45, 9.16, 19.56], [8.25, 1.31, 19.56], [9.59, 9.59, 19.69], [6.11, 0.88, 19.69], [2.62, 10.47, 20.13], [10.07, 3.36, 20.12], [5.64, 7.11, 20.12], [5.98, 3.02, 20.13], [9.73, 7.45, 20.13], [1.74, 3.49, 20.56], [3.49, 6.97, 20.56], [3.93, 4.83, 20.69], [1.31, 5.64, 20.69], [1.46, 9.58, 21.08], [4.0, 0.64, 21.0], [10.45, 6.54, 21.45], [5.23, 3.92, 21.45], [9.42, 10.31, 21.72], [6.49, 0.43, 21.86], [9.02, 5.73, 22.09], [6.55, 4.83, 22.16], [6.85, 6.91, 22.47], [8.73, 3.58, 22.39], [7.99, 0.12, 22.73], [0.59, 7.5, 22.77], [4.72, 2.91, 22.79], [0.41, 3.55, 22.62], [4.54, 6.62, 23.05], [4.39, 0.85, 23.08], [0.81, 9.6, 23.11], [2.27, 1.42, 22.87], [2.83, 8.92, 23.83], [8.06, 9.07, 23.59], [8.32, 1.5, 23.72], [4.09, 7.82, 24.25], [1.48, 2.75, 23.72], [7.21, 6.58, 24.59], [8.7, 4.2, 24.56], [2.44, 4.05, 24.32], [3.71, 6.84, 25.86], [4.24, 4.43, 25.37], [1.06, 6.53, 25.49], [8.21, 5.5, 25.61], [5.49, 8.81, 24.39], [0.69, 4.64, 26.3], [3.24, 1.44, 26.21], [7.23, 8.7, 25.6], [7.15, 2.45, 25.56], [0.58, 1.75, 24.85], [6.33, 0.2, 26.07], [6.51, 4.79, 26.32], [9.4, 7.27, 25.83], [1.44, 1.18, 26.25], [1.06, 9.92, 26.26], [9.39, 4.58, 44.24], [4.16, 4.93, 44.25], [1.52, 6.31, 44.23], [6.75, 3.2, 44.23], [0.67, 4.78, 44.48], [5.91, 4.73, 44.48], [3.28, 6.46, 44.4], [8.51, 3.05, 44.4], [9.24, 7.36, 42.98], [4.01, 7.38, 42.98], [1.39, 3.89, 43.0], [6.63, 5.62, 43.0], [0.71, 7.39, 42.97], [5.94, 7.35, 42.97], [3.33, 3.88, 42.96], [8.56, 5.63, 42.96], [9.25, 4.74, 41.39], [4.02, 4.77, 41.39], [1.4, 6.51, 41.39], [6.64, 3.0, 41.39], [0.73, 4.75, 41.42], [5.96, 4.76, 41.42], [3.35, 6.52, 41.4], [8.58, 2.99, 41.4], [9.25, 7.37, 39.87], [4.01, 7.38, 39.87], [1.4, 3.89, 39.88], [6.63, 5.62, 39.88], [0.72, 7.38, 39.87], [5.96, 7.37, 39.87], [3.35, 3.9, 39.87], [8.58, 5.61, 39.87], [9.25, 4.75, 38.34], [4.02, 4.76, 38.34], [1.4, 6.51, 38.34], [6.63, 3.0, 38.34], [0.72, 4.75, 38.34], [5.96, 4.76, 38.34], [3.35, 6.51, 38.34], [8.58, 3.0, 38.34], [9.25, 7.37, 36.8], [4.02, 7.38, 36.8], [1.4, 3.89, 36.8], [6.63, 5.62, 36.8], [0.72, 7.37, 36.8], [5.96, 7.37, 36.8], [3.35, 3.9, 36.8], [8.58, 5.61, 36.8], [9.25, 4.75, 35.26], [4.02, 4.76, 35.26], [1.4, 6.51, 35.26], [6.63, 3.0, 35.26], [0.72, 4.75, 35.26], [5.96, 4.76, 35.26], [3.35, 6.51, 35.26], [8.58, 3.0, 35.26], [9.25, 7.37, 33.72], [4.02, 7.38, 33.72], [1.4, 3.89, 33.72], [6.63, 5.62, 33.72], [0.72, 7.37, 33.72], [5.96, 7.37, 33.72], [3.35, 3.9, 33.72], [8.58, 5.61, 33.72], [9.25, 4.75, 32.18], [4.01, 4.76, 32.17], [1.4, 6.51, 32.18], [6.62, 3.0, 32.19], [0.73, 4.76, 32.19], [5.96, 4.76, 32.19], [3.36, 6.52, 32.16], [8.57, 3.0, 32.18], [9.27, 7.35, 30.61], [4.04, 7.38, 30.61], [1.39, 3.9, 30.66], [6.63, 5.63, 30.67], [0.74, 7.36, 30.64], [5.98, 7.38, 30.64], [3.34, 3.9, 30.63], [8.58, 5.61, 30.62], [9.26, 4.74, 29.07], [4.01, 4.76, 29.06], [1.46, 6.5, 29.1], [6.57, 3.03, 29.11], [0.73, 4.76, 29.12], [5.93, 4.77, 29.15], [3.38, 6.51, 29.03], [8.54, 3.02, 29.11], [9.43, 7.26, 27.57], [4.13, 7.46, 27.49], [1.39, 3.92, 27.58], [6.65, 5.68, 27.73], [0.81, 7.39, 27.62], [5.96, 7.36, 27.57], [3.31, 3.89, 27.53], [8.53, 5.66, 27.61], [9.39, 9.82, 44.24], [4.16, 10.16, 44.25], [1.52, 1.08, 44.23], [6.75, 8.44, 44.23], [0.67, 10.01, 44.48], [5.91, 9.97, 44.48], [3.28, 1.22, 44.4], [8.51, 8.29, 44.4], [9.24, 2.13, 42.98], [4.01, 2.15, 42.98], [1.39, 9.12, 43.0], [6.63, 0.39, 43.0], [0.71, 2.16, 42.97], [5.94, 2.12, 42.97], [3.33, 9.11, 42.96], [8.56, 0.4, 42.96], [9.25, 9.98, 41.39], [4.02, 10.0, 41.39], [1.4, 1.27, 41.39], [6.64, 8.24, 41.39], [0.73, 9.99, 41.42], [5.96, 9.99, 41.42], [3.35, 1.29, 41.4], [8.58, 8.22, 41.4], [9.25, 2.13, 39.87], [4.01, 2.14, 39.87], [1.4, 9.13, 39.88], [6.63, 0.38, 39.88], [0.72, 2.14, 39.87], [5.96, 2.13, 39.87], [3.35, 9.13, 39.87], [8.58, 0.38, 39.87], [9.25, 9.99, 38.34], [4.02, 9.99, 38.34], [1.4, 1.27, 38.34], [6.63, 8.24, 38.34], [0.72, 9.99, 38.34], [5.96, 9.99, 38.34], [3.35, 1.28, 38.34], [8.58, 8.23, 38.34], [9.25, 2.13, 36.8], [4.02, 2.14, 36.8], [1.4, 9.13, 36.8], [6.63, 0.39, 36.8], [0.72, 2.14, 36.8], [5.96, 2.14, 36.8], [3.35, 9.13, 36.8], [8.58, 0.38, 36.8], [9.25, 9.99, 35.26], [4.02, 9.99, 35.26], [1.4, 1.27, 35.26], [6.63, 8.24, 35.26], [0.72, 9.99, 35.26], [5.96, 9.99, 35.26], [3.35, 1.28, 35.26], [8.58, 8.23, 35.26], [9.25, 2.13, 33.72], [4.02, 2.14, 33.72], [1.4, 9.13, 33.72], [6.63, 0.39, 33.72], [0.72, 2.14, 33.72], [5.96, 2.14, 33.72], [3.35, 9.13, 33.72], [8.58, 0.38, 33.72], [9.25, 9.97, 32.19], [4.02, 10.0, 32.19], [1.39, 1.27, 32.2], [6.63, 8.24, 32.18], [0.73, 9.99, 32.19], [5.96, 9.99, 32.19], [3.34, 1.28, 32.19], [8.59, 8.22, 32.16], [9.23, 2.12, 30.65], [4.01, 2.15, 30.64], [1.41, 9.12, 30.66], [6.62, 0.38, 30.64], [0.7, 2.15, 30.68], [5.95, 2.14, 30.66], [3.35, 9.13, 30.67], [8.58, 0.37, 30.65], [9.28, 9.94, 29.11], [4.02, 9.99, 29.11], [1.38, 1.27, 29.19], [6.63, 8.23, 29.06], [0.73, 9.99, 29.13], [5.94, 9.97, 29.11], [3.31, 1.28, 29.12], [8.61, 8.21, 29.02], [9.22, 2.08, 27.63], [3.97, 2.15, 27.58], [1.49, 9.09, 27.65], [6.58, 0.51, 27.68], [0.67, 2.17, 27.67], [5.83, 2.17, 27.67], [3.32, 9.04, 27.72], [8.46, 0.47, 27.82]], "largest_force_eV_per_A": 0.05}, "notes_on_the_results": {"warnings": ["Bi₄Ge₃O₁₂'s bare levels, and so the dipole, are those of its partly filled plane, and may be far from a real surface's. So may the line-up, where the crystals hardly bond.", "The joined cell has next to no gap in r²SCAN, so the offsets depend on how the states there are filled.", "The joined cell has rearranged, moving an atom of O in Bi₄Ge₃O₁₂ by 4.5 Å, and another search could end elsewhere.", "The crystals have begun to react or mix, and the values include that. These atoms have lost at least half of their shortest bonds to their own crystal, and are bonded to the other: 1 O of Bi₄Ge₃O₁₂ (from Ge to Si).", "Alone, the slab of Bi₄Ge₃O₁₂ has rearranged, moving an atom of O by 1.4 Å. Its bare levels are that slab's, and the work is measured against it."]}, "run_times": ["structure search with the learned potential PET-MAD and D3 (325 atoms): 1,791 s on 16 vCPUs (AMD EPYC).", "r²SCAN+rVV10 potentials and edges of a bulk crystal in our DFT code, 2 runs (8 to 38 atoms): 9 to 28 s each on 16 vCPUs (AMD EPYC).", "HSE06 band edges of a bulk crystal in our DFT code (38 atoms): 45 s on 60 vCPUs (AMD EPYC).", "HSE06 band edges of a bulk crystal in our DFT code (8 atoms): 6 s on 16 vCPUs (AMD EPYC).", "r²SCAN+rVV10 relaxation of a slab in our DFT code, 3 runs (133 to 325 atoms): 155 to 821 s each on 16 vCPUs (AMD EPYC, Intel Xeon).", "r²SCAN+rVV10 single point of a slab in our DFT code, 3 runs (133 to 325 atoms): 37 to 176 s each on 16 vCPUs (AMD EPYC)."]}